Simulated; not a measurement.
{"material": "P6₃/mmc WS₂(0001) on F-43m InSb(111)A", "family": "junctions of semiconductors and insulators", "design": {"substrate": "InSb", "film": "WS2", "fit": 1}, "method": "One abrupt interface between two stoichiometric slabs in vacuum, at 0 K, with the film strained to the substrate. Indices are on the axes of each space group's standard setting. Each crystal was relaxed beforehand in r²SCAN+rVV10 in VASP. The learned potential PET-MAD ranked its faces and endings, and with D3 chose the arrangement, and but for magnetic metals and some other magnets set the film's thinning and inner displacements and each slab's far face, which DFT holds as they are. r²SCAN+rVV10 in our DFT code (PAW, 480 eV, dipole correction) relaxed up to 6 Å on each side of the interface, and the same atoms of each slab alone, for up to three pairs of endings. The values are those of the pair with the highest work of separation less the cost of its two cuts, which is the potential's less what the bare slabs gain in DFT. Band edges are those of the unstrained bulk crystals in HSE06, plus any spin–orbit shift from r²SCAN in VASP, lined up by the atoms' potentials in each slab's middle, and followed to the interface along any field there.", "check_against_measurements": {"summary": "The valence offsets were compared with published measurements on 103 pairs, whatever face was measured, and the conduction offsets on 40, many of them derived from measured gaps. They were 0.91 and 0.93 eV off (root mean square). Half of the valence offsets were within 0.38 eV, but 19 missed by over 1 eV, and the worst by 3.9 eV. Sorted afterwards, those with a face that is said to be made neutral by a partly filled plane, or with a warning of a field, did no better than predicting no change, and those with a gap of over 6 eV were about 1.2 eV off. The work and the dipole are unchecked. About a fifth of the library was added after this comparison: most of its magnets, ordered alloys and semimetals, every crystal of over 24 atoms, and those with Pr, Nd or a noble gas.", "properties": {"valence offset": {"bar": "missed, with a mean error in a change of 0.92 eV, against a bar of 0.35 and 1.76 for predicting no change", "least_change_taken_as_resolved": "0.95 eV"}, "conduction offset": {"bar": "missed, with a mean error in a change of 0.70 eV, against a bar of 0.35 and 1.42 for predicting no change", "least_change_taken_as_resolved": "0.95 eV"}}}, "known_limit": "Our DFT code often warns that a k-mesh, which is shifted off Γ, lacks the crystal's symmetry. For 107 bulk crystals with that warning, the HSE06 gaps were within 0.1 eV of VASP's. Its effect on the slabs is untested.", "warnings": ["Nothing tests how far the two crystals would react in time, or whether this interface could be grown. Other faces, endings or oxygen contents can give very different values."], "caution": "Some of these results are doubtful; see the notes after them.", "substrate": {"formula": "InSb", "space_group": "F-43m", "lattice_lengths_A": [6.528, 6.528, 6.528], "face": "(111)A", "cells_in_the_ending": 4, "outer_planes_before_relaxing": "In₃, Sb₄ at 0.9 Å", "on_the_relaxed_bare_face": "each element's outermost atom lies at a depth of 0.0 Å for In and 0.0 Å for Sb", "hse06_gap_eV": 0.09, "r2scan_rvv10_gap_without_spin_orbit_coupling_eV": 0.09, "spin_orbit_coupling_included": true, "bare_ionisation_energy_eV": 4.19, "bare_electron_affinity_eV": 4.11}, "film": {"formula": "WS2", "space_group": "P6_3/mmc", "lattice_lengths_A": [3.167, 3.167, 12.419], "face": "(0001)", "cells_in_the_ending": 1, "outer_planes_before_relaxing": "S, W at 1.6 Å", "on_the_relaxed_bare_face": "each element's outermost atom lies at a depth of 0.0 Å for S and 1.6 Å for W", "note": "The lattice lengths are the unstrained crystal's, and the bare levels the strained film's.", "hse06_gap_eV": 1.5, "r2scan_rvv10_gap_without_spin_orbit_coupling_eV": 1.11, "spin_orbit_coupling_included": true, "bare_ionisation_energy_eV": 5.29, "bare_electron_affinity_eV": 3.79}, "fit": "9 cells of WS₂(0001) on 4 of InSb(111)A, with [2-1-10] along [10-1], in 73.8 Å² and 156 atoms; the film is strained by −2.9% and −2.9% in the plane and +2.0% along its normal", "values": {"valence_offset_eV": -0.96, "conduction_offset_eV": 0.45, "work_of_separation_J_per_m2": 0.33, "shortest_distance_across_A": 3.33, "interface_dipole_eV": 0.13, "alignment": "straddling (type I), with the lower conduction edge in InSb and the higher valence edge in InSb"}, "standard_errors": {}, "definitions": {"valence_offset_eV": "The film's valence edge less the substrate's.", "conduction_offset_eV": "The film's conduction edge less the substrate's.", "work_of_separation_J_per_m2": "The energy to part the interface into two relaxed slabs, with the film still strained.", "shortest_distance_across_A": "The shortest distance between an atom of the substrate and one of the film.", "interface_dipole_eV": "How far joining raises the film's levels against the substrate's, from where a common vacuum level puts them."}, "search": ["the learned potential PET-MAD, with D3's dispersion, relaxed 32 placings of 2 pairs of endings, and has a work of separation of 0.47 J/m² for this one", "InSb(111)A is made neutral by a partly filled outer plane, and ends, before relaxing and in 4 cells of its face, in In₃, Sb₄ at 0.9 Å", "WS₂ ends, before relaxing and in one cell of its face, in S, W at 1.6 Å"], "other_endings": ["in the same DFT with InSb ending in Sb, In₄ at 2.8 Å, which ranks 0.29 J/m² behind: valence offset −0.72 eV, conduction offset +0.69 eV, dipole −0.11 eV and work of separation 0.13 J/m², with a bare ionisation energy of 4.68 eV for InSb and S–In nearest across (its joined cell's furthest atom, of Sb, moved 2.83 Å; less sure, for a rearranged joined cell and a rearranged bare slab)"], "bonding": "shortest distance across 3.33 Å (S–In, the film's atom first); contacts within 1.17 times their covalent radii and 0.7 Å of both atoms' shortest: none", "structure": {"cell_A": [[9.231, 0.0, 0.0], [-4.616, 7.995, 0.0], [0.0, 0.0, 60.48]], "symbols": "In Sb Sb Sb Sb In In In In Sb Sb Sb Sb In In In In Sb Sb Sb Sb In In In In Sb Sb Sb Sb In In In In Sb Sb Sb Sb In In In In Sb Sb Sb Sb In In In S W S S W S S W S S W S S W S S W S S W S S W S S W S S W S S W S S W S S W S S W S S W S S W S S W S S W S S W S S W S S W S S W S S W S S W S S W S S W S S W S S W S S W S S W S S W S S W S S W S S W S S W S S W S", "substrate_atoms": 48, "positions_from_the_learned_potential_A": [[9.19, 0.01, 6.8], [4.62, 7.98, 9.74], [-2.29, 3.99, 9.33], [0.0, 7.96, 9.33], [2.29, 4.0, 9.34], [2.42, 1.38, 10.4], [-0.0, 5.32, 10.38], [6.81, 1.38, 10.39], [4.62, 5.19, 10.39], [2.31, 1.33, 13.25], [0.0, 5.33, 13.25], [6.92, 1.33, 13.25], [4.62, 5.33, 13.25], [4.62, 2.66, 14.19], [2.31, 6.66, 14.19], [0.0, 2.66, 14.19], [-2.31, 6.66, 14.19], [4.62, 2.66, 17.02], [2.31, 6.66, 17.02], [0.0, 2.66, 17.02], [-2.31, 6.66, 17.02], [-2.31, 4.0, 17.96], [-4.62, 7.99, 17.96], [2.31, 4.0, 17.96], [0.0, 7.99, 17.96], [-2.31, 4.0, 20.79], [-4.62, 7.99, 20.79], [2.31, 4.0, 20.79], [0.0, 7.99, 20.79], [-0.0, 5.33, 21.73], [2.31, 1.33, 21.73], [4.62, 5.33, 21.73], [6.92, 1.33, 21.73], [-0.01, 5.34, 24.54], [2.3, 1.35, 24.53], [4.6, 5.34, 24.53], [6.91, 1.34, 24.53], [2.3, 6.67, 25.51], [4.61, 2.68, 25.5], [-2.32, 6.68, 25.51], [-0.01, 2.68, 25.51], [2.63, 6.87, 28.32], [4.6, 2.68, 28.35], [-2.66, 6.87, 28.31], [-0.02, 2.29, 28.32], [-2.13, 4.12, 28.64], [-0.02, 7.79, 28.64], [2.1, 4.13, 28.64], [4.57, 0.88, 53.68], [6.11, 1.77, 52.09], [4.57, 0.88, 50.5], [6.11, 1.77, 47.43], [4.58, 0.88, 45.84], [6.11, 1.77, 44.25], [4.57, 0.88, 41.1], [6.11, 1.77, 39.51], [4.57, 0.88, 37.92], [6.12, 1.78, 34.86], [4.59, 0.89, 33.26], [6.14, 1.77, 31.67], [7.65, 0.88, 53.68], [-0.05, 1.77, 52.09], [7.65, 0.88, 50.5], [-0.04, 1.77, 47.43], [7.65, 0.88, 45.84], [-0.04, 1.77, 44.25], [7.65, 0.88, 41.1], [-0.04, 1.77, 39.51], [7.65, 0.88, 37.92], [-0.03, 1.79, 34.87], [7.66, 0.89, 33.28], [-0.02, 1.76, 31.69], [1.49, 0.88, 53.68], [3.03, 1.77, 52.09], [1.49, 0.88, 50.5], [3.04, 1.77, 47.43], [1.5, 0.88, 45.84], [3.04, 1.77, 44.25], [1.5, 0.88, 41.1], [3.04, 1.77, 39.51], [1.5, 0.88, 37.92], [3.06, 1.78, 34.86], [1.52, 0.89, 33.28], [3.04, 1.77, 31.67], [1.49, 6.21, 53.68], [3.03, 7.09, 52.09], [1.49, 6.21, 50.5], [3.04, 7.1, 47.43], [1.5, 6.21, 45.84], [3.04, 7.1, 44.25], [1.5, 6.21, 41.1], [3.04, 7.1, 39.51], [1.5, 6.21, 37.92], [3.04, 7.1, 34.87], [1.51, 6.22, 33.25], [3.07, 7.12, 31.69], [4.57, 6.21, 53.68], [-3.13, 7.09, 52.09], [4.57, 6.21, 50.5], [-3.12, 7.1, 47.43], [4.58, 6.21, 45.84], [-3.12, 7.1, 44.25], [4.57, 6.21, 41.1], [-3.12, 7.1, 39.51], [4.57, 6.21, 37.92], [-3.09, 7.1, 34.87], [4.59, 6.22, 33.28], [-3.12, 7.12, 31.69], [-1.58, 6.21, 53.68], [-0.05, 7.09, 52.09], [-1.59, 6.21, 50.5], [-0.04, 7.1, 47.43], [-1.58, 6.21, 45.84], [-0.04, 7.1, 44.25], [-1.58, 6.21, 41.1], [-0.04, 7.1, 39.51], [-1.58, 6.21, 37.92], [-0.03, 7.11, 34.85], [-1.56, 6.22, 33.25], [-0.02, 7.12, 31.65], [3.03, 3.54, 53.68], [4.57, 4.43, 52.09], [3.03, 3.54, 50.5], [4.58, 4.44, 47.43], [3.04, 3.55, 45.84], [4.58, 4.44, 44.25], [3.04, 3.55, 41.1], [4.57, 4.44, 39.51], [3.04, 3.55, 37.92], [4.59, 4.44, 34.86], [3.05, 3.55, 33.26], [4.59, 4.46, 31.67], [6.11, 3.54, 53.68], [-1.59, 4.43, 52.09], [6.11, 3.54, 50.5], [-1.58, 4.44, 47.43], [6.11, 3.55, 45.84], [-1.58, 4.44, 44.25], [6.11, 3.55, 41.1], [-1.58, 4.44, 39.51], [6.11, 3.55, 37.92], [-1.56, 4.44, 34.85], [6.13, 3.55, 33.26], [-1.57, 4.44, 31.65], [-0.05, 3.54, 53.68], [1.49, 4.43, 52.09], [-0.05, 3.54, 50.5], [1.5, 4.44, 47.43], [-0.04, 3.55, 45.84], [1.5, 4.44, 44.25], [-0.04, 3.55, 41.1], [1.5, 4.44, 39.51], [-0.04, 3.55, 37.92], [1.51, 4.45, 34.85], [-0.03, 3.55, 33.25], [1.52, 4.44, 31.65]], "relaxed_positions_A": [[9.19, 0.01, 6.8], [4.62, 7.98, 9.74], [-2.29, 3.99, 9.33], [0.0, 7.96, 9.33], [2.29, 4.0, 9.34], [2.42, 1.38, 10.4], [-0.0, 5.32, 10.38], [6.81, 1.38, 10.39], [4.62, 5.19, 10.39], [2.31, 1.33, 13.25], [0.0, 5.33, 13.25], [6.92, 1.33, 13.25], [4.62, 5.33, 13.25], [4.62, 2.66, 14.19], [2.31, 6.66, 14.19], [0.0, 2.66, 14.19], [-2.31, 6.66, 14.19], [4.62, 2.66, 17.02], [2.31, 6.66, 17.02], [0.0, 2.66, 17.02], [-2.31, 6.66, 17.02], [-2.31, 4.0, 17.96], [-4.62, 7.99, 17.96], [2.31, 4.0, 17.96], [0.0, 7.99, 17.96], [-2.31, 4.0, 20.79], [-4.62, 7.99, 20.79], [2.31, 4.0, 20.79], [0.0, 7.99, 20.79], [0.0, 5.33, 21.73], [2.31, 1.33, 21.73], [4.62, 5.33, 21.73], [6.92, 1.33, 21.73], [-0.02, 5.34, 24.55], [2.3, 1.35, 24.53], [4.6, 5.33, 24.53], [6.92, 1.34, 24.54], [2.3, 6.67, 25.5], [4.61, 2.67, 25.49], [-2.33, 6.68, 25.5], [-0.01, 2.67, 25.5], [2.62, 6.84, 28.33], [4.63, 2.66, 28.36], [-2.72, 6.9, 28.33], [0.0, 2.31, 28.33], [-2.12, 4.15, 28.47], [-0.04, 7.76, 28.46], [2.13, 4.1, 28.47], [4.59, 0.89, 53.84], [6.12, 1.77, 52.25], [4.59, 0.89, 50.65], [6.13, 1.78, 47.59], [4.59, 0.89, 46.0], [6.13, 1.78, 44.41], [4.59, 0.89, 41.26], [6.13, 1.78, 39.67], [4.59, 0.89, 38.08], [6.12, 1.78, 34.94], [4.59, 0.89, 33.34], [6.14, 1.77, 31.75], [7.67, 0.89, 53.84], [-0.03, 1.77, 52.25], [7.66, 0.89, 50.65], [-0.02, 1.78, 47.59], [7.67, 0.89, 46.0], [-0.02, 1.78, 44.41], [7.67, 0.89, 41.26], [-0.02, 1.78, 39.67], [7.67, 0.89, 38.08], [-0.02, 1.79, 34.95], [7.67, 0.89, 33.36], [-0.03, 1.77, 31.77], [1.51, 0.89, 53.84], [3.05, 1.77, 52.25], [1.51, 0.89, 50.65], [3.06, 1.78, 47.59], [1.52, 0.89, 46.0], [3.06, 1.78, 44.41], [1.52, 0.89, 41.26], [3.05, 1.78, 39.67], [1.52, 0.89, 38.08], [3.06, 1.78, 34.94], [1.51, 0.89, 33.36], [3.04, 1.77, 31.74], [1.51, 6.22, 53.84], [3.05, 7.1, 52.25], [1.51, 6.22, 50.65], [3.06, 7.11, 47.59], [1.52, 6.22, 46.0], [3.06, 7.11, 44.41], [1.52, 6.22, 41.26], [3.05, 7.11, 39.67], [1.52, 6.22, 38.08], [3.04, 7.11, 34.95], [1.52, 6.22, 33.34], [3.06, 7.12, 31.77], [4.59, 6.22, 53.84], [-3.11, 7.1, 52.25], [4.59, 6.22, 50.65], [-3.1, 7.11, 47.59], [4.59, 6.22, 46.0], [-3.1, 7.11, 44.41], [4.59, 6.22, 41.26], [-3.1, 7.11, 39.67], [4.59, 6.22, 38.08], [-3.09, 7.11, 34.95], [4.59, 6.22, 33.36], [-3.12, 7.12, 31.77], [-1.57, 6.22, 53.84], [-0.03, 7.1, 52.25], [-1.57, 6.22, 50.65], [-0.02, 7.11, 47.59], [-1.56, 6.22, 46.0], [-0.02, 7.11, 44.41], [-1.56, 6.22, 41.26], [-0.02, 7.11, 39.67], [-1.56, 6.22, 38.08], [-0.02, 7.11, 34.93], [-1.57, 6.22, 33.34], [-0.03, 7.11, 31.74], [3.05, 3.55, 53.84], [4.59, 4.44, 52.25], [3.05, 3.55, 50.65], [4.59, 4.45, 47.59], [3.06, 3.56, 46.0], [4.59, 4.45, 44.41], [3.05, 3.56, 41.26], [4.59, 4.44, 39.67], [3.05, 3.56, 38.08], [4.59, 4.44, 34.94], [3.05, 3.56, 33.34], [4.59, 4.46, 31.74], [6.13, 3.55, 53.84], [-1.57, 4.44, 52.25], [6.13, 3.55, 50.65], [-1.56, 4.45, 47.59], [6.13, 3.56, 46.0], [-1.56, 4.45, 44.41], [6.13, 3.56, 41.26], [-1.56, 4.44, 39.67], [6.13, 3.56, 38.08], [-1.56, 4.44, 34.93], [6.13, 3.55, 33.34], [-1.57, 4.44, 31.74], [-0.03, 3.55, 53.84], [1.51, 4.44, 52.25], [-0.03, 3.55, 50.65], [1.52, 4.45, 47.59], [-0.02, 3.56, 46.0], [1.52, 4.45, 44.41], [-0.02, 3.56, 41.26], [1.52, 4.44, 39.67], [-0.02, 3.56, 38.08], [1.51, 4.44, 34.93], [-0.02, 3.55, 33.34], [1.52, 4.44, 31.74]], "largest_force_eV_per_A": 0.04}, "notes_on_the_results": {"warnings": ["The slab of InSb carries a field, by which its levels are put 0.30 eV lower at the interface than in its middle. The values are less sure for that.", "Alone, the slab of InSb has states deep in its gap, as a face that isn't fully reconstructed does. Its bare levels, the dipole and the work may therefore be far from a real surface's, and so may the line-up where the crystals hardly bond.", "r²SCAN inverts InSb's bands, at least with spin–orbit coupling, so its shifts are those of its p and s levels at Γ, which were told apart once beforehand. Its edges are less sure for that."]}, "run_times": ["structure search with the learned potential PET-MAD and D3 (156 atoms): 232 s on 16 vCPUs (Intel Xeon).", "r²SCAN+rVV10 potentials and edges of a bulk crystal in our DFT code, 2 runs (2 to 6 atoms): 5 to 7 s each on 16 vCPUs (AMD EPYC).", "HSE06 band edges of a bulk crystal in our DFT code, 2 runs (2 to 6 atoms): 6 to 10 s each on 16 vCPUs (AMD EPYC).", "r²SCAN+rVV10 relaxation of a slab in our DFT code, 5 runs (48 to 156 atoms): 48 to 439 s each on 16 vCPUs (AMD EPYC).", "r²SCAN+rVV10 single point of a slab in our DFT code, 2 runs (156 atoms): 243 to 294 s each on 60 vCPUs (Intel Xeon).", "r²SCAN+rVV10 single point of a slab in our DFT code, 3 runs (48 to 108 atoms): 72 to 91 s each on 16 vCPUs (AMD EPYC)."]}